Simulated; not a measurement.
{"material": "P6₂22 NbGe₂(10-10) on P2₁/c La₂SiO₅(100)", "family": "metals on semiconductors and insulators", "design": {"substrate": "La2SiO5", "film": "NbGe2", "fit": 1}, "method": "One abrupt interface between two stoichiometric slabs in vacuum, at 0 K, with the film strained to the substrate. Indices are on the axes of each space group's standard setting. Each crystal was relaxed beforehand in r²SCAN+rVV10 in VASP. The learned potential PET-MAD ranked its faces and endings, and with D3 chose the arrangement, and but for magnetic metals and some other magnets set the film's thinning and inner displacements and each slab's far face, which DFT holds as they are. r²SCAN+rVV10 in our DFT code (PAW, 480 eV, dipole correction) relaxed up to 6 Å on each side of the interface, and the same atoms of each slab alone, for up to three pairs of endings. The values are those of the pair with the highest work of separation less the cost of its two cuts, which is the potential's less what the bare slabs gain in DFT. Band edges are those of the unstrained bulk crystals in HSE06, plus any spin–orbit shift from r²SCAN in VASP, lined up by the atoms' potentials in each slab's middle, and followed to the interface along any field there.", "check_against_measurements": {"summary": "The barriers were compared with published measurements on 249 pairs, whatever face was measured and with a pair's two barriers related by its measured gap, and were 0.45 eV off for electrons and 0.53 for holes (root mean square), with the largest misses on wide gaps. Their differences between two substrates under one metal beat predicting none, though for electrons only narrowly without the gaps of over 5 eV, but those between two metals on one substrate didn't: they were 0.44 eV off against 0.38, though 70% of those measured at 0.2 eV or more had the right sign. The works were compared with those of 62 pairs, mostly from liquid drops on ceramics or glass and then raised by 28% (the median by which the solid metals' calculated surface energies exceed their liquids' measured surface tensions), and were 0.76 J/m² too high on average, most of all on nitrides, SiC and diamond, and their differences were worse than predicting none (1.04 against 0.54 J/m²). The dipole is unchecked. Where two metals' barriers were calculated to differ by 0.65 eV or more, the measured difference was typically a third of that, so a ranking of metals is the calculation's, and may not hold in real contacts. The 25 electron barriers that were calculated at 0.6 eV or less, with 1.5 eV or more for holes, were 0.5 eV too low on average. About a fifth of the library was added after this comparison: most of its magnets, ordered alloys and semimetals, every crystal of over 24 atoms, and those with Pr, Nd or a noble gas. Eleven electron barriers with those metals, seven of them Cr's, were then 0.77 eV off, or 0.43 without Cr on BN, which was 2.2 eV too low. Three more were stopped unfinished.", "properties": {"electron barrier": {"bar": "missed, with an error in a change of substrate of 0.63 eV, against a bar of 0.40 and 1.31 for predicting no change", "least_change_taken_as_resolved": "0.65 eV"}, "hole barrier": {"bar": "missed, with an error in a change of substrate of 0.80 eV, against a bar of 0.40 and 1.71 for predicting no change", "least_change_taken_as_resolved": "0.8 eV"}}, "failed": {"a barrier's change between two metals on one substrate": "an error of 0.44 eV, against a bar of 0.40 and 0.38 for predicting no change", "work of separation": "an error in a change of 1.04 J/m², against a bar of 0.45 and 0.54 for predicting no change"}}, "known_limit": "Against measurements of liquid metals on crystals with a gap, this method's works of separation did worse than predicting no change. They are those of ideal, clean faces, and can be many times the measured ones, above all on diamond, SiC and nitrides.", "warnings": ["Only those faces of La₂SiO₅ that have small cells were tried, so it may have one of lower energy.", "Nothing tests how far the two crystals would react in time, or whether this interface could be grown. Other faces, endings or oxygen contents can give very different values."], "substrate": {"formula": "La2SiO5", "space_group": "P2_1/c", "lattice_lengths_A": [9.279, 7.502, 7.012], "face": "(100)", "cells_in_the_ending": 1, "outer_planes_before_relaxing": "La₂O₂, O₂ at 0.4 Å, Si₂O₂ at 1.0 Å, O₄ at 2.6 Å", "on_the_relaxed_bare_face": "each element's outermost atom lies at a depth of 0.0 Å for O, 0.1 Å for La and 0.6 Å for Si", "hse06_gap_eV": 6.24, "r2scan_rvv10_gap_without_spin_orbit_coupling_eV": 5.07, "spin_orbit_coupling_included": true, "bare_ionisation_energy_eV": 6.04, "bare_electron_affinity_eV": -0.2}, "film": {"formula": "NbGe2", "space_group": "P6_222", "lattice_lengths_A": [4.957, 4.957, 6.768], "face": "(10-10)", "cells_in_the_ending": 1, "outer_planes_before_relaxing": "Nb, Ge₂ at 0.7 Å, Ge at 1.4 Å, Nb₂ at 2.1 Å", "on_the_relaxed_bare_face": "each element's outermost atom lies at a depth of 0.0 Å for Nb and 0.2 Å for Ge", "note": "The lattice lengths are the unstrained crystal's, and the bare levels the strained film's.", "bare_work_function_eV": 3.84}, "fit": "3 cells of NbGe₂(10-10) on 2 of La₂SiO₅(100), with [0001] along [001], in 105.2 Å² and 273 atoms; the film is strained by +3.6% and +0.9% in the plane and −0.9% along its normal", "values": {"electron_barrier_eV": 2.18, "hole_barrier_eV": 4.06, "work_of_separation_J_per_m2": 1.23, "shortest_distance_across_A": 2.07, "interface_dipole_eV": 1.85}, "standard_errors": {}, "definitions": {"electron_barrier_eV": "The substrate's conduction edge less the Fermi level.", "hole_barrier_eV": "The Fermi level less the substrate's valence edge.", "work_of_separation_J_per_m2": "The energy to part the interface into two relaxed slabs, with the film still strained.", "shortest_distance_across_A": "The shortest distance between an atom of the substrate and one of the film.", "interface_dipole_eV": "How far joining raises the film's levels against the substrate's, from where a common vacuum level puts them."}, "search": ["the learned potential PET-MAD, with D3's dispersion, relaxed 32 placings of 2 pairs of endings, and has a work of separation of 1.42 J/m² for this one", "La₂SiO₅ ends, before relaxing and in one cell of its face, in La₂O₂, O₂ at 0.4 Å, Si₂O₂ at 1.0 Å, O₄ at 2.6 Å", "NbGe₂ ends, before relaxing and in one cell of its face, in Nb, Ge₂ at 0.7 Å, Ge at 1.4 Å, Nb₂ at 2.1 Å", "NbGe₂ is chiral, and the search may have laid it in either hand"], "other_endings": ["in the same DFT with NbGe₂ ending in Ge₂, Ge at 0.7 Å, Nb₂ at 1.4 Å, Ge at 2.2 Å, which ranks 0.45 J/m² behind: electron barrier 3.12 eV, hole barrier 3.12 eV, dipole +1.62 eV and work of separation 0.79 J/m², with a bare work function of 4.55 eV for NbGe₂ and Ge–O nearest across (its joined cell's furthest atom, of O, moved 0.77 Å)"], "bonding": "shortest distance across 2.07 Å (Nb–O, the film's atom first); contacts within 1.17 times their covalent radii and 0.7 Å of both atoms' shortest: Nb–O 5.7 per nm² at 2.07–2.50 Å, Ge–La 7.6 per nm² at 3.05–3.64 Å", "structure": {"cell_A": [[7.012, 0.0, 0.0], [0.0, 15.003, 0.0], [0.0, 0.0, 51.2]], "symbols": "O O La La O O Si Si O O O O O O La La La La O O O O O O Si Si O O La La O O O O La La O O Si Si O O O O O O La La La La O O O O O O Si Si O O La La O O O O La La O O Si Si O O O O O O La La La La O O O O O O Si Si O O La La O O O O La La O O Si Si O O O O O O La La La La O O O O O O Si Si O O La La O O O O La La O O Si Si O O O O O O La La La La O O O O O O Si Si O O La La O O O O La La O O Si Si O O O O O O La La La La O O O O O O Si Si O O La La O O Ge Ge Ge Nb Nb Ge Ge Ge Nb Ge Ge Ge Nb Nb Ge Ge Ge Nb Ge Ge Ge Nb Nb Ge Ge Ge Nb Ge Ge Ge Nb Nb Ge Ge Ge Nb Ge Ge Ge Nb Nb Ge Ge Ge Nb Ge Ge Ge Nb Nb Ge Ge Ge Nb Ge Ge Ge Nb Nb Ge Ge Ge Nb Ge Ge Ge Nb Nb Ge Ge Ge Nb Ge Ge Ge Nb Nb Ge Ge Ge Nb", "substrate_atoms": 192, "positions_from_the_learned_potential_A": [[3.19, 2.06, 6.66], [6.69, 1.68, 6.67], [3.08, 4.42, 6.64], [6.58, 6.83, 6.64], [5.38, 4.18, 6.62], [1.88, 7.06, 6.62], [3.0, 0.57, 7.25], [6.5, 3.17, 7.25], [0.81, 4.18, 7.29], [4.32, 7.07, 7.29], [2.75, 0.82, 8.89], [6.26, 2.93, 8.9], [3.13, 4.63, 8.89], [6.64, 6.61, 8.89], [0.79, 4.69, 9.77], [4.3, 6.56, 9.77], [4.02, 2.74, 10.02], [0.52, 1.01, 10.02], [1.76, 2.82, 10.9], [5.26, 0.93, 10.9], [2.02, 6.49, 10.97], [5.53, 4.76, 10.97], [4.12, 3.22, 12.48], [0.61, 0.53, 12.48], [1.83, 6.92, 12.53], [5.33, 4.34, 12.53], [6.6, 3.47, 13.11], [3.09, 0.28, 13.11], [1.92, 2.6, 13.33], [5.43, 1.15, 13.33], [1.59, 5.65, 13.49], [5.09, 5.61, 13.49], [0.29, 1.86, 15.12], [3.79, 1.89, 15.12], [6.96, 4.91, 15.28], [3.46, 6.35, 15.28], [2.29, 4.03, 15.5], [5.79, 7.22, 15.5], [0.05, 0.58, 16.08], [3.55, 3.17, 16.08], [4.77, 4.28, 16.13], [1.26, 6.97, 16.13], [6.86, 0.99, 17.65], [3.36, 2.76, 17.65], [0.12, 4.7, 17.71], [3.62, 6.55, 17.71], [4.86, 4.69, 18.6], [1.36, 6.57, 18.6], [1.06, 2.82, 18.8], [4.57, 0.94, 18.8], [5.81, 2.8, 19.7], [2.3, 0.95, 19.7], [6.07, 6.51, 19.75], [2.57, 4.74, 19.75], [1.16, 3.22, 21.28], [4.66, 0.53, 21.28], [5.88, 6.92, 21.33], [2.37, 4.34, 21.33], [3.64, 3.47, 21.91], [0.13, 0.28, 21.91], [5.97, 2.6, 22.12], [2.47, 1.15, 22.12], [5.64, 5.65, 22.28], [2.13, 5.61, 22.28], [4.34, 1.86, 23.91], [0.83, 1.89, 23.91], [4.0, 4.91, 24.07], [0.5, 6.35, 24.07], [6.34, 4.03, 24.29], [2.83, 7.22, 24.29], [4.1, 0.58, 24.87], [0.59, 3.17, 24.87], [1.8, 4.28, 24.92], [5.31, 6.97, 24.92], [3.9, 0.98, 26.46], [0.38, 2.77, 26.44], [4.18, 4.68, 26.49], [0.64, 6.57, 26.47], [1.89, 4.72, 27.35], [5.4, 6.53, 27.34], [5.08, 2.82, 27.64], [1.58, 0.98, 27.59], [2.78, 2.89, 28.48], [6.41, 1.02, 28.47], [3.1, 6.51, 28.51], [6.67, 4.74, 28.57], [5.18, 3.46, 30.17], [1.56, 0.85, 30.4], [2.87, 6.89, 30.09], [6.49, 4.43, 30.17], [0.63, 3.54, 30.9], [4.08, 0.77, 30.13], [2.91, 3.02, 30.86], [6.23, 1.02, 30.85], [2.44, 5.55, 30.88], [6.57, 5.85, 30.98], [3.19, 9.56, 6.66], [6.69, 9.19, 6.67], [3.08, 11.92, 6.64], [6.58, 14.33, 6.64], [5.38, 11.69, 6.62], [1.88, 14.56, 6.62], [3.0, 8.07, 7.25], [6.5, 10.67, 7.25], [0.81, 11.68, 7.29], [4.32, 14.57, 7.29], [2.75, 8.32, 8.89], [6.26, 10.43, 8.9], [3.13, 12.14, 8.89], [6.64, 14.11, 8.89], [0.79, 12.2, 9.77], [4.3, 14.06, 9.77], [4.02, 10.24, 10.02], [0.52, 8.51, 10.02], [1.76, 10.32, 10.9], [5.26, 8.43, 10.9], [2.02, 13.99, 10.97], [5.53, 12.26, 10.97], [4.12, 10.72, 12.48], [0.61, 8.03, 12.48], [1.83, 14.42, 12.53], [5.33, 11.84, 12.53], [6.6, 10.97, 13.11], [3.09, 7.78, 13.11], [1.92, 10.1, 13.33], [5.43, 8.66, 13.33], [1.59, 13.15, 13.49], [5.09, 13.11, 13.49], [0.29, 9.36, 15.12], [3.79, 9.4, 15.12], [6.96, 12.41, 15.28], [3.46, 13.85, 15.28], [2.29, 11.53, 15.5], [5.79, 14.72, 15.5], [0.05, 8.09, 16.08], [3.55, 10.67, 16.08], [4.77, 11.78, 16.13], [1.26, 14.47, 16.13], [6.86, 8.5, 17.65], [3.36, 10.26, 17.65], [0.12, 12.2, 17.71], [3.62, 14.05, 17.71], [4.86, 12.19, 18.6], [1.36, 14.07, 18.6], [1.06, 10.32, 18.8], [4.57, 8.44, 18.8], [5.81, 10.3, 19.7], [2.3, 8.45, 19.7], [6.07, 14.01, 19.75], [2.57, 12.25, 19.75], [1.16, 10.72, 21.28], [4.66, 8.03, 21.28], [5.88, 14.42, 21.33], [2.37, 11.84, 21.33], [3.64, 10.97, 21.91], [0.13, 7.78, 21.91], [5.97, 10.1, 22.12], [2.47, 8.66, 22.12], [5.64, 13.15, 22.28], [2.13, 13.11, 22.28], [4.34, 9.36, 23.91], [0.83, 9.4, 23.91], [4.0, 12.41, 24.07], [0.5, 13.85, 24.07], [6.34, 11.53, 24.29], [2.83, 14.72, 24.29], [4.1, 8.09, 24.87], [0.59, 10.67, 24.87], [1.8, 11.78, 24.92], [5.31, 14.47, 24.92], [3.91, 8.49, 26.44], [0.4, 10.22, 26.42], [4.21, 12.26, 26.58], [0.59, 14.06, 26.56], [1.9, 12.22, 27.38], [5.44, 14.03, 27.58], [5.16, 10.32, 27.58], [1.61, 8.43, 27.53], [2.84, 10.3, 28.47], [6.35, 8.41, 28.45], [2.74, 14.03, 28.77], [6.79, 11.93, 28.5], [5.21, 10.79, 30.12], [1.7, 8.05, 30.03], [2.82, 14.76, 30.22], [6.4, 11.94, 30.11], [0.6, 11.2, 31.01], [4.13, 7.79, 30.6], [3.08, 10.04, 30.74], [6.44, 8.18, 30.79], [2.59, 13.84, 31.51], [6.0, 13.48, 30.33], [5.91, 8.9, 44.58], [3.43, 11.8, 44.58], [1.16, 10.35, 44.0], [5.87, 11.55, 43.27], [3.46, 9.14, 43.28], [1.16, 12.85, 42.72], [3.5, 11.62, 41.88], [5.83, 9.08, 41.88], [1.16, 10.35, 41.14], [5.84, 11.64, 40.5], [3.49, 9.06, 40.51], [1.16, 12.85, 39.84], [5.84, 9.1, 39.07], [3.49, 11.6, 39.08], [1.16, 10.35, 38.34], [3.5, 9.12, 37.64], [5.82, 11.56, 37.65], [1.17, 12.85, 37.02], [5.79, 9.08, 36.21], [3.47, 11.56, 36.26], [1.1, 10.33, 35.69], [5.84, 11.63, 34.87], [3.38, 9.11, 34.88], [1.24, 12.84, 34.29], [3.39, 11.56, 33.44], [5.52, 9.4, 33.4], [0.83, 10.63, 32.97], [5.91, 13.9, 44.58], [3.43, 1.79, 44.58], [1.16, 0.35, 44.0], [5.87, 1.55, 43.27], [3.46, 14.14, 43.28], [1.16, 2.84, 42.72], [3.5, 1.61, 41.88], [5.83, 14.08, 41.88], [1.16, 0.35, 41.14], [5.84, 1.64, 40.5], [3.49, 14.06, 40.51], [1.16, 2.85, 39.84], [5.84, 14.1, 39.07], [3.49, 1.6, 39.08], [1.16, 0.34, 38.34], [3.52, 14.14, 37.65], [5.84, 1.57, 37.64], [1.17, 2.85, 36.93], [5.91, 14.15, 36.24], [3.54, 1.61, 36.24], [1.25, 0.37, 35.62], [5.92, 1.57, 34.88], [3.56, 14.1, 34.92], [1.18, 2.78, 33.86], [3.76, 1.41, 33.43], [6.09, 14.12, 33.41], [1.63, 0.01, 32.86], [5.91, 3.9, 44.58], [3.43, 6.79, 44.58], [1.16, 5.35, 44.0], [5.87, 6.55, 43.27], [3.46, 4.14, 43.28], [1.16, 7.85, 42.72], [3.5, 6.62, 41.88], [5.83, 4.08, 41.88], [1.16, 5.35, 41.14], [5.84, 6.64, 40.5], [3.49, 4.06, 40.51], [1.16, 7.85, 39.84], [5.84, 4.1, 39.07], [3.49, 6.6, 39.08], [1.16, 5.35, 38.34], [3.5, 4.13, 37.61], [5.82, 6.55, 37.62], [1.12, 7.85, 36.94], [5.85, 4.12, 36.19], [3.44, 6.58, 36.21], [1.12, 5.35, 35.46], [5.8, 6.61, 34.83], [3.47, 4.07, 34.83], [1.08, 7.96, 33.74], [3.38, 6.51, 33.53], [5.73, 4.21, 33.46], [1.01, 5.31, 32.6]], "relaxed_positions_A": [[3.19, 2.06, 6.66], [6.69, 1.68, 6.67], [3.08, 4.42, 6.64], [6.58, 6.83, 6.64], [5.38, 4.18, 6.62], [1.88, 7.06, 6.62], [3.0, 0.57, 7.25], [6.5, 3.17, 7.25], [0.81, 4.18, 7.29], [4.32, 7.07, 7.29], [2.75, 0.82, 8.89], [6.26, 2.93, 8.9], [3.13, 4.63, 8.89], [6.64, 6.61, 8.89], [0.79, 4.69, 9.77], [4.3, 6.56, 9.77], [4.02, 2.74, 10.02], [0.52, 1.01, 10.02], [1.76, 2.82, 10.9], [5.26, 0.93, 10.9], [2.02, 6.49, 10.97], [5.53, 4.76, 10.97], [4.12, 3.22, 12.48], [0.61, 0.53, 12.48], [1.83, 6.92, 12.53], [5.33, 4.34, 12.53], [6.6, 3.47, 13.11], [3.09, 0.28, 13.11], [1.92, 2.6, 13.33], [5.43, 1.15, 13.33], [1.59, 5.65, 13.49], [5.09, 5.61, 13.49], [0.29, 1.86, 15.12], [3.79, 1.89, 15.12], [6.96, 4.91, 15.28], [3.46, 6.35, 15.28], [2.29, 4.03, 15.5], [5.79, 7.22, 15.5], [0.05, 0.58, 16.08], [3.55, 3.17, 16.08], [4.77, 4.28, 16.13], [1.26, 6.97, 16.13], [6.86, 0.99, 17.65], [3.36, 2.76, 17.65], [0.12, 4.7, 17.71], [3.62, 6.55, 17.71], [4.86, 4.69, 18.6], [1.36, 6.57, 18.6], [1.06, 2.82, 18.8], [4.57, 0.94, 18.8], [5.81, 2.8, 19.7], [2.3, 0.95, 19.7], [6.07, 6.51, 19.75], [2.57, 4.74, 19.75], [1.16, 3.22, 21.28], [4.66, 0.53, 21.28], [5.88, 6.92, 21.33], [2.37, 4.34, 21.33], [3.64, 3.47, 21.91], [0.13, 0.28, 21.91], [5.97, 2.6, 22.12], [2.47, 1.15, 22.12], [5.64, 5.65, 22.28], [2.13, 5.61, 22.28], [4.34, 1.86, 23.91], [0.83, 1.89, 23.91], [4.0, 4.91, 24.07], [0.5, 6.35, 24.07], [6.34, 4.03, 24.29], [2.83, 7.22, 24.29], [4.1, 0.58, 24.87], [0.59, 3.17, 24.87], [1.8, 4.28, 24.92], [5.31, 6.97, 24.92], [3.9, 0.98, 26.47], [0.38, 2.77, 26.44], [4.18, 4.67, 26.5], [0.63, 6.58, 26.47], [1.87, 4.72, 27.35], [5.38, 6.54, 27.36], [5.08, 2.81, 27.68], [1.6, 0.98, 27.61], [2.76, 2.91, 28.5], [6.44, 1.03, 28.48], [3.08, 6.5, 28.55], [6.67, 4.73, 28.58], [5.16, 3.45, 30.17], [1.57, 0.82, 30.54], [2.84, 6.92, 30.13], [6.48, 4.43, 30.19], [0.61, 3.57, 30.94], [4.05, 0.76, 30.03], [2.9, 3.02, 30.89], [6.2, 0.97, 30.85], [2.39, 5.62, 30.97], [6.53, 5.85, 30.98], [3.19, 9.56, 6.66], [6.69, 9.19, 6.67], [3.08, 11.92, 6.64], [6.58, 14.33, 6.64], [5.38, 11.69, 6.62], [1.88, 14.56, 6.62], [3.0, 8.07, 7.25], [6.5, 10.67, 7.25], [0.81, 11.68, 7.29], [4.32, 14.57, 7.29], [2.75, 8.32, 8.89], [6.26, 10.43, 8.9], [3.13, 12.14, 8.89], [6.64, 14.11, 8.89], [0.79, 12.2, 9.77], [4.3, 14.06, 9.77], [4.02, 10.24, 10.02], [0.52, 8.51, 10.02], [1.76, 10.32, 10.9], [5.26, 8.43, 10.9], [2.02, 13.99, 10.97], [5.53, 12.26, 10.97], [4.12, 10.72, 12.48], [0.61, 8.03, 12.48], [1.83, 14.42, 12.53], [5.33, 11.84, 12.53], [6.6, 10.97, 13.11], [3.09, 7.78, 13.11], [1.92, 10.1, 13.33], [5.43, 8.66, 13.33], [1.59, 13.15, 13.49], [5.09, 13.11, 13.49], [0.29, 9.36, 15.12], [3.79, 9.4, 15.12], [6.96, 12.41, 15.28], [3.46, 13.85, 15.28], [2.29, 11.53, 15.5], [5.79, 14.72, 15.5], [0.05, 8.09, 16.08], [3.55, 10.67, 16.08], [4.77, 11.78, 16.13], [1.26, 14.47, 16.13], [6.86, 8.5, 17.65], [3.36, 10.26, 17.65], [0.12, 12.2, 17.71], [3.62, 14.05, 17.71], [4.86, 12.19, 18.6], [1.36, 14.07, 18.6], [1.06, 10.32, 18.8], [4.57, 8.44, 18.8], [5.81, 10.3, 19.7], [2.3, 8.45, 19.7], [6.07, 14.01, 19.75], [2.57, 12.25, 19.75], [1.16, 10.72, 21.28], [4.66, 8.03, 21.28], [5.88, 14.42, 21.33], [2.37, 11.84, 21.33], [3.64, 10.97, 21.91], [0.13, 7.78, 21.91], [5.97, 10.1, 22.12], [2.47, 8.66, 22.12], [5.64, 13.15, 22.28], [2.13, 13.11, 22.28], [4.34, 9.36, 23.91], [0.83, 9.4, 23.91], [4.0, 12.41, 24.07], [0.5, 13.85, 24.07], [6.34, 11.53, 24.29], [2.83, 14.72, 24.29], [4.1, 8.09, 24.87], [0.59, 10.67, 24.87], [1.8, 11.78, 24.92], [5.31, 14.47, 24.92], [3.9, 8.49, 26.44], [0.4, 10.22, 26.42], [4.21, 12.26, 26.58], [0.61, 14.09, 26.55], [1.9, 12.22, 27.37], [5.46, 14.04, 27.58], [5.16, 10.31, 27.59], [1.6, 8.44, 27.56], [2.85, 10.31, 28.47], [6.34, 8.4, 28.46], [2.66, 13.99, 28.81], [6.78, 11.96, 28.48], [5.23, 10.8, 30.1], [1.68, 8.1, 30.03], [2.81, 14.73, 30.26], [6.42, 11.96, 30.09], [0.63, 11.24, 30.99], [4.11, 7.81, 30.63], [3.09, 10.1, 30.76], [6.42, 8.2, 30.83], [2.66, 13.82, 31.57], [6.01, 13.5, 30.31], [5.93, 8.94, 44.63], [3.45, 11.83, 44.63], [1.18, 10.39, 44.05], [5.89, 11.59, 43.32], [3.48, 9.18, 43.32], [1.18, 12.88, 42.77], [3.52, 11.65, 41.93], [5.85, 9.12, 41.93], [1.18, 10.39, 41.19], [5.87, 11.68, 40.55], [3.51, 9.1, 40.55], [1.18, 12.89, 39.89], [5.86, 9.14, 39.12], [3.51, 11.64, 39.13], [1.18, 10.38, 38.39], [3.51, 9.14, 37.68], [5.84, 11.62, 37.7], [1.19, 12.89, 37.05], [5.82, 9.17, 36.25], [3.47, 11.57, 36.31], [1.13, 10.37, 35.7], [5.86, 11.73, 34.9], [3.38, 9.1, 34.87], [1.25, 12.9, 34.34], [3.43, 11.53, 33.51], [5.51, 9.55, 33.41], [0.84, 10.69, 32.99], [5.93, 13.94, 44.63], [3.45, 1.83, 44.63], [1.18, 0.38, 44.05], [5.89, 1.59, 43.32], [3.48, 14.18, 43.32], [1.18, 2.88, 42.77], [3.52, 1.65, 41.93], [5.85, 14.12, 41.93], [1.18, 0.39, 41.19], [5.87, 1.67, 40.55], [3.51, 14.1, 40.55], [1.18, 2.89, 39.89], [5.86, 14.14, 39.12], [3.51, 1.63, 39.13], [1.18, 0.38, 38.39], [3.55, 14.17, 37.69], [5.87, 1.65, 37.69], [1.21, 2.89, 36.95], [5.94, 14.23, 36.31], [3.55, 1.61, 36.28], [1.28, 0.39, 35.66], [5.98, 1.63, 34.92], [3.6, 14.13, 34.91], [1.21, 2.82, 33.95], [3.82, 1.42, 33.43], [6.06, 14.24, 33.5], [1.65, 0.06, 32.89], [5.93, 3.94, 44.63], [3.45, 6.83, 44.63], [1.18, 5.38, 44.05], [5.89, 6.59, 43.32], [3.48, 4.18, 43.32], [1.18, 7.88, 42.77], [3.52, 6.65, 41.93], [5.85, 4.12, 41.93], [1.18, 5.39, 41.19], [5.87, 6.67, 40.55], [3.51, 4.1, 40.55], [1.18, 7.89, 39.89], [5.86, 4.13, 39.12], [3.51, 6.63, 39.13], [1.18, 5.38, 38.39], [3.53, 4.17, 37.65], [5.83, 6.6, 37.66], [1.13, 7.88, 36.94], [5.88, 4.17, 36.24], [3.46, 6.6, 36.29], [1.13, 5.39, 35.54], [5.84, 6.7, 34.87], [3.47, 4.07, 34.83], [1.06, 7.99, 33.75], [3.34, 6.48, 33.66], [5.68, 4.34, 33.5], [0.94, 5.34, 32.67]], "largest_force_eV_per_A": 0.014}, "run_times": ["structure search with the learned potential PET-MAD and D3 (273 atoms): 663 s on 16 vCPUs (AMD EPYC).", "r²SCAN+rVV10 potentials and edges of a bulk crystal in our DFT code (32 atoms): 19 s on 16 vCPUs (Intel Xeon).", "HSE06 band edges of a bulk crystal in our DFT code (32 atoms): 12 s on 60 vCPUs (AMD EPYC).", "r²SCAN+rVV10 relaxation of a slab in our DFT code, 5 runs (81 to 273 atoms): 122 to 2,624 s each on 16 vCPUs (AMD EPYC, Intel Xeon).", "r²SCAN+rVV10 single point of a slab in our DFT code, 2 runs (273 atoms): 305 to 674 s each on 60 vCPUs (AMD EPYC, Intel Xeon).", "r²SCAN+rVV10 single point of a slab in our DFT code, 3 runs (81 to 192 atoms): 91 to 265 s each on 16 vCPUs (AMD EPYC, Intel Xeon)."]}